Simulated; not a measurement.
{"reaction": "Ir(MeCp)(chd) + NH2 → Ir(cyclo[CH2CHCHCHCHCH])(MeCp) + NH3", "what": "Abstraction in the gas: NH2 takes H from C.", "abbreviations": {"MeCp": "methylcyclopentadienyl, C6H7", "chd": "1,3-cyclohexadiene, C6H8"}, "about": "One reaction of two uncharged molecules in the gas. The first is a precursor for atomic layer or chemical vapour deposition, a fragment of one or the product of its earlier exchanges, and the other a co-reactant, etchant, by-product or radical that it may meet. Such reactions run where doses overlap, and are only analogues of those on a surface. The reaction was listed by rule, so the same pair may react faster in another way, and its molecules may never have been made. Each is taken as a monomer, though some, such as BH3 and many of Al's, dimerise. Formulas show which atoms are joined, and no multiple bonds.", "method": {"program": "PySCF 2.15.1, in Gaussian basis sets with density fitting. Elements beyond Kr have scalar-relativistic core potentials, and lighter ones no relativity.", "search": "The learned potential OrbMol-v2 searched each molecule's shapes, conformers and spins. It sought the path from random guesses with the bonds half made, and by drawing the free molecules together, and followed each saddle down on both sides. Isomers of one complex are taken to interconvert freely.", "structures": "The lowest few forms of each molecule and the lowest path's saddles were relaxed in ωB97X-D3(BJ), in def2-TZVP with def2-SVP on C and H. So were that path's intermediates, and the reactants' complex and the deepest one where the potential binds them by over 34 kJ/mol, in one whole spin. That functional also gave the harmonic vibrations (by finite differences), the dipoles, the Mayer bond orders and the Hirshfeld charges, whose free atoms are spherical, spin-restricted Hartree–Fock ones.", "energies": "Single points on those structures in def2-TZVPD, with no counterpoise correction. ωB97M-V is the main method, and each molecule has the spin that is lowest in it. Open shells are unrestricted, and so is a singlet saddle, pair's complex or molecule with a partly filled d shell, where ωB97X-D3(BJ) finds that lower. Those states were tested for stability only in that functional, from which the others start. The d⁰ molecules of Cr, Ru and Os were tested too, unless a doubt says otherwise, but are taken as open shells only where all four functionals prefer that by 8 kJ/mol or more, since exact exchange favours it. Other singlet molecules are restricted and untested. r²SCAN has no exact exchange, and usually puts barriers too low. Spin–orbit coupling is left out, but for the levels of free O, OH and halogen atoms, which are from separate first-order PBE0 runs in our DFT code.", "thermal_terms": "Ideal gases at 1 bar, of rigid rotors with unscaled harmonic vibrations, each in one conformer. The entropy of modes under about 100 cm⁻¹ is damped by Grimme's formula. All the methods share these terms.", "rates": "Transition-state theory from the free reactants over each saddle, with Eckart's tunnelling. That is in series with their meeting, as hard spheres 5 Å across, and with the products' parting, by detailed balance with such a meeting (or for a single product, with its falling apart at kT/h). They're forward rates, in the limit of high pressure, with any complex in a steady state. An error of 10 kJ/mol changes one eightfold at 300 °C. The shared entropies' error can be tenfold too, and isn't in the spread."}, "known_errors": ["Against measurements on small molecules, ωB97M-V missed three of our five marks. Its reaction enthalpies are off by 7 kJ/mol on average (8%) in 27 cases with no transition metal, which passed, and by 20 (24%) in 14 with one, which missed. Its 16 rates of abstraction are off threefold on average, which passed. Its 12 other rates are off twentyfold, and their changes between like cases by 106%, which missed. The worst are its only two of transition metals: Ti(NMe2)4 with NH3 is ten million times too slow, for no known reason, and Fe(CO)4 with H2, which changes spin, 20,000 times too fast. Its 20 activation energies are off by 7 kJ/mol (42%), which missed. In that order CCSD(T), which lacks that Ti case, is off by 6%, 16%, elevenfold, eightfold and 21%. Four more cases have no calculated rate. Nearly all the rates are of silanes and germanes, and none is of Mo, W, Ru, Rh or Ir, nor of an exchange between centres, a silylation, an addition to an oxo or a transfer of O.", "In 47 random cases with a rate, most of them small, a separate search from other random starts gave one over ten times higher in 1 (2%), by 300,000 times, and over ten times lower in 2.", "DFT refines only the potential's lowest saddle for a stage, unless that fails. "], "molecules": {"Ir(MeCp)(chd)": {"spin": "singlet", "reacting_bonds": ["C–H 1.11 Å, order 0.93"], "charges_e": ["Ir +0.15", "C -0.08"], "dipole_D": 1.13, "symmetry_number": 1}, "NH2": {"spin": "doublet", "dipole_D": 1.95, "symmetry_number": 2}, "Ir(cyclo[CH2CHCHCHCHCH])(MeCp)": {"spin": "doublet", "charges_e": ["Ir +0.15"], "dipole_D": 1.34, "symmetry_number": 1}, "NH3": {"spin": "singlet", "reacting_bonds": ["N–H 1.01 Å, order 1.00"], "charges_e": ["N -0.33"], "dipole_D": 1.7, "symmetry_number": 3}}, "reaction_enthalpy_at_298_K_kJ_mol": {"ωB97M-V": -70.8, "PW6B95-D3(BJ)": -78.4, "PBE0-D3(BJ)": -73.9, "r²SCAN-D4": -77.7, "range": "7.6 kJ/mol, 10% of their mean size", "signs": "agree"}, "of_which_zero_point_kJ_mol": 1.9, "reaction_entropy_at_298_K_J_mol_K": 7.1, "ωB97M-V_reaction_free_energy_at_1_bar_kJ_mol": {"100 °C": -73.6, "200 °C": -74.6, "300 °C": -75.7, "400 °C": -76.8}, "paths": [{"whole_spin": "doublet", "tries": 224, "path": "The lowest found. A lower one may exist.", "stages": [{"saddle_between": "the reactants' complex and the products' complex, by descents on the potential, whose saddle is like this one", "imaginary_mode_cm-1": "1594i", "enthalpy_over_the_free_reactants_at_298_K_kJ_mol": {"ωB97M-V": 14.5, "PW6B95-D3(BJ)": 4.8, "PBE0-D3(BJ)": -1.4, "r²SCAN-D4": -8.4, "range": "22.9 kJ/mol, of values near zero", "signs": "differ"}, "of_which_zero_point_kJ_mol": -1.7, "entropy_at_298_K_J_mol_K": -150.2, "parting": ["C–H 1.26 Å, order 0.61"], "forming": ["N–H 1.35 Å, order 0.45"], "charge_on_the_first_reactants_atoms_e": 0.09, "spin_on_them": 0.44, "structure_Å": "Ir 0.00 0.00 0.00; C 0.98 2.42 2.02; H 1.39 2.63 3.02; H 1.65 2.88 1.27; H 0.00 2.89 1.94; C 0.89 0.94 1.79; C 1.90 0.10 1.21; H 2.86 0.45 0.82; C 1.43 -1.25 1.22; H 1.97 -2.12 0.84; C 0.12 -1.26 1.79; H -0.50 -2.13 1.95; C -0.21 0.09 2.18; H -1.10 0.41 2.72; C -0.46 -0.69 -1.94; H -0.01 -1.58 -2.36; C 0.18 0.60 -2.01; H 1.15 0.74 -2.50; C -0.51 1.63 -1.26; H 0.05 2.56 -1.12; C -2.00 1.79 -1.35; H -2.33 2.53 -2.10; H -2.29 2.35 -0.27; C -2.69 0.44 -1.43; H -3.52 0.38 -0.70; H -3.15 0.28 -2.43; C -1.67 -0.66 -1.14; H -2.10 -1.63 -0.90; N -2.57 2.68 1.02; H -3.59 2.71 0.95; H -2.38 1.74 1.38"}], "lowest_complexes_found": [{"what": "the reactants' complex", "enthalpy_over_the_free_reactants_at_298_K_kJ_mol": {"ωB97M-V": -86.3, "PW6B95-D3(BJ)": -82.2, "PBE0-D3(BJ)": -85.1, "r²SCAN-D4": -92.8, "range": "10.6 kJ/mol, 12% of their mean size", "signs": "agree"}, "entropy_at_298_K_J_mol_K": -140.8, "parting": ["C–H 1.10 Å, order 0.92"], "forming": ["N–H 2.57 Å, order 0.00"], "other_bonds_between_the_two": ["Ir–N 1.94 Å, order 1.01"], "charge_on_the_first_reactants_atoms_e": 0.12, "spin_on_them": 0.7}]}], "rates": {"°C": [100, 200, 300, 400], "log10_rate_constant_cm3_per_molecule_and_s": {"ωB97M-V": [-15.7, -15.3, -15.0, -14.8], "PW6B95-D3(BJ)": [-14.5, -14.4, -14.2, -14.1], "PBE0-D3(BJ)": [-14.0, -13.9, -13.8, -13.7], "r²SCAN-D4": [-13.1, -13.2, -13.2, -13.2], "range": [2.6, 2.1, 1.8, 1.6]}, "ωB97M-V_log10_chance_per_collision": [-6.5, -6.1, -5.9, -5.7], "ωB97M-V_limited_at_300_°C_by": "a saddle", "ωB97M-V_tunnelling_factor_at_the_highest_saddle": [4.1, 2.5, 1.9, 1.6]}, "run_times": ["search over shapes, conformers and spins, with the learned potential OrbMol-v2, 2 runs (27 to 28 atoms): 219 to 221 s each on 16 vCPUs (AMD EPYC).", "ωB97X-D3(BJ) relaxations and vibrations, and single points in four functionals, in PySCF, 2 runs (27 to 28 atoms): 4,936 to 8,792 s each on 8 vCPUs (Intel Xeon).", "search over shapes, conformers and spins, with the learned potential OrbMol-v2, 2 runs (3 to 4 atoms): 9 to 12 s each on 4 vCPUs (AMD EPYC).", "ωB97X-D3(BJ) relaxations and vibrations, and single points in four functionals, in PySCF, 2 runs (3 to 4 atoms): 12 to 16 s each on 4 vCPUs (AMD EPYC).", "search for a reaction's path, with the learned potential OrbMol-v2, 2 runs (31 atoms): 1,472 to 1,677 s each on 16 vCPUs (AMD EPYC).", "ωB97X-D3(BJ) saddle search and vibrations, and single points in four functionals, in PySCF (31 atoms): 5,410 s on 16 vCPUs (AMD EPYC).", "ωB97X-D3(BJ) relaxation of a complex, its vibrations, and single points in four functionals, in PySCF (31 atoms): 4,989 s on 16 vCPUs (AMD EPYC)."]}